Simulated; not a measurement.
{"series": "The 180° wall on (11-20), the armchair inversion boundary, in ZnO, on its own relaxed lattice, with a defect at (0.333, 0.667, 0) of the non-polar parent's cell, in a supercell of 240 sites", "what_changes": "the defect", "about": "These values are gathered from the members' own records, and the series may have further members that aren't given here. A pair of members is compared in the methods that have both. The methods disagree on it if two put it in opposite orders, each by more than any stated margin, and it's otherwise too close to tell if one is within that margin. Signs are counted likewise. A percentage is null where the mean size is within the margin. Agreement between methods doesn't show that they're right.", "quantities": [{"quantity": "the defect's binding energy to the wall, in eV", "methods_and_checks": ["Plane-wave PAW DFT at 0 K in the DFT code. The structures are r²SCAN+rVV10's, and the other methods are single points on those, scaled to their own lattices. No measured binding energy was found. In cells of 1.5 to 2.25 times the area, those of 54 cases in wurtzites changed on average by 7% of their mean size (one more took another form), three in PbTiO₃ by 27% and nine in HfO₂ by 23%."], "members": [{"member": "Al in place of Zn, with a charge of +1", "r²SCAN+rVV10": 0.053, "r²SCAN": 0.052, "PBEsol": 0.049, "LDA": 0.051, "HSE06": 0.049}, {"member": "Ga in place of Zn, with a charge of +1", "r²SCAN+rVV10": 0.034, "r²SCAN": 0.033, "PBEsol": 0.031, "LDA": 0.033, "HSE06": 0.03}, {"member": "Li in place of Zn, with a charge of −1", "r²SCAN+rVV10": 0.024, "r²SCAN": 0.022, "PBEsol": 0.016, "LDA": 0.023, "HSE06": 0.025}, {"member": "Mg in place of Zn, neutral", "r²SCAN+rVV10": 0.014, "r²SCAN": 0.012, "PBEsol": 0.009, "LDA": 0.013, "HSE06": 0.01}], "agreement": {"margin": 0.02, "all methods": {"on_each_member's_sign": {"agree": 2, "disagree": 0, "too_close_to_tell": 2}, "on_each_pair's_order": {"agree": 2, "disagree": 0, "too_close_to_tell": 4}}, "r²SCAN against r²SCAN+rVV10": {"on_each_member's_sign": {"agree": 3, "disagree": 0, "too_close_to_tell": 1}, "on_each_pair's_order": {"agree": 2, "disagree": 0, "too_close_to_tell": 4}, "mean_difference": -0.0015, "mean_absolute_difference_as_percent_of_the_mean_size": 4.8, "mean_absolute_difference_in_changes_between_members_as_percent_of_their_mean_size": 3.1}, "PBEsol against r²SCAN+rVV10": {"on_each_member's_sign": {"agree": 2, "disagree": 0, "too_close_to_tell": 2}, "on_each_pair's_order": {"agree": 2, "disagree": 0, "too_close_to_tell": 4}, "mean_difference": -0.005, "mean_absolute_difference_as_percent_of_the_mean_size": 16.0, "mean_absolute_difference_in_changes_between_members_as_percent_of_their_mean_size": 12.6}, "LDA against r²SCAN+rVV10": {"on_each_member's_sign": {"agree": 3, "disagree": 0, "too_close_to_tell": 1}, "on_each_pair's_order": {"agree": 2, "disagree": 0, "too_close_to_tell": 4}, "mean_difference": -0.00125, "mean_absolute_difference_as_percent_of_the_mean_size": 4.0, "mean_absolute_difference_in_changes_between_members_as_percent_of_their_mean_size": 2.4}, "HSE06 against r²SCAN+rVV10": {"on_each_member's_sign": {"agree": 3, "disagree": 0, "too_close_to_tell": 1}, "on_each_pair's_order": {"agree": 2, "disagree": 0, "too_close_to_tell": 4}, "mean_difference": -0.00275, "mean_absolute_difference_as_percent_of_the_mean_size": 10.4, "mean_absolute_difference_in_changes_between_members_as_percent_of_their_mean_size": 11.8}}}, {"quantity": "the barrier of the step through the defect, as the mean of its two directions, less the clean wall's, in eV", "methods_and_checks": ["Plane-wave PAW DFT at 0 K in the DFT code. The structures are r²SCAN+rVV10's, and the other methods are single points on those, scaled to their own lattices. These barriers are for a periodic cell, and none has been checked against a measurement. In AlN eight defects' effects on one changed by 100% of their mean size, on average, in a cell of twice the area. The wall was held flat, so that all the rows of atoms in one plane reverse together. A wall that moves row by row meets lower barriers."], "members": [{"member": "Al in place of Zn, with a charge of +1", "r²SCAN+rVV10": 0.146, "r²SCAN": 0.15, "PBEsol": 0.068, "LDA": 0.054, "HSE06": 0.154}, {"member": "Ga in place of Zn, with a charge of +1", "r²SCAN+rVV10": 0.044, "r²SCAN": 0.048, "PBEsol": 0.004, "LDA": -0.009, "HSE06": 0.061}, {"member": "Li in place of Zn, with a charge of −1", "r²SCAN+rVV10": -0.031, "r²SCAN": -0.029, "PBEsol": -0.024, "LDA": -0.035, "HSE06": -0.031}, {"member": "Mg in place of Zn, neutral", "r²SCAN+rVV10": 0.01, "r²SCAN": 0.01, "PBEsol": 0.004, "LDA": 0.002, "HSE06": 0.01}], "agreement": {"margin": 0.02, "all methods": {"on_each_member's_sign": {"agree": 2, "disagree": 0, "too_close_to_tell": 2}, "on_each_pair's_order": {"agree": 5, "disagree": 0, "too_close_to_tell": 1}}, "r²SCAN against r²SCAN+rVV10": {"on_each_member's_sign": {"agree": 3, "disagree": 0, "too_close_to_tell": 1}, "on_each_pair's_order": {"agree": 6, "disagree": 0}, "mean_difference": 0.0025, "mean_absolute_difference_as_percent_of_the_mean_size": 4.3, "mean_absolute_difference_in_changes_between_members_as_percent_of_their_mean_size": 2.5}, "PBEsol against r²SCAN+rVV10": {"on_each_member's_sign": {"agree": 2, "disagree": 0, "too_close_to_tell": 2}, "on_each_pair's_order": {"agree": 5, "disagree": 0, "too_close_to_tell": 1}, "mean_difference": -0.0292, "mean_absolute_difference_as_percent_of_the_mean_size": 56.7, "mean_absolute_difference_in_changes_between_members_as_percent_of_their_mean_size": 51.2}, "LDA against r²SCAN+rVV10": {"on_each_member's_sign": {"agree": 2, "disagree": 0, "too_close_to_tell": 2}, "on_each_pair's_order": {"agree": 5, "disagree": 0, "too_close_to_tell": 1}, "mean_difference": -0.0393, "mean_absolute_difference_as_percent_of_the_mean_size": 68.0, "mean_absolute_difference_in_changes_between_members_as_percent_of_their_mean_size": 54.7}, "HSE06 against r²SCAN+rVV10": {"on_each_member's_sign": {"agree": 3, "disagree": 0, "too_close_to_tell": 1}, "on_each_pair's_order": {"agree": 6, "disagree": 0}, "mean_difference": 0.00625, "mean_absolute_difference_as_percent_of_the_mean_size": 10.8, "mean_absolute_difference_in_changes_between_members_as_percent_of_their_mean_size": 10.4}}}, {"quantity": "the highest climb to pass the defect, in the harder direction, less the clean wall's barrier, in eV", "methods_and_checks": ["Plane-wave PAW DFT at 0 K in the DFT code. The structures are r²SCAN+rVV10's, and the other methods are single points on those, scaled to their own lattices. These barriers are for a periodic cell, and none has been checked against a measurement. In AlN eight defects' effects on one changed by 100% of their mean size, on average, in a cell of twice the area. The wall was held flat, so that all the rows of atoms in one plane reverse together. A wall that moves row by row meets lower barriers."], "members": [{"member": "Al in place of Zn, with a charge of +1", "r²SCAN+rVV10": 0.166, "r²SCAN": 0.164, "PBEsol": 0.078, "LDA": 0.067, "HSE06": 0.158}, {"member": "Ga in place of Zn, with a charge of +1", "r²SCAN+rVV10": 0.066, "r²SCAN": 0.068, "PBEsol": 0.034, "LDA": 0.034, "HSE06": 0.077}, {"member": "Li in place of Zn, with a charge of −1", "r²SCAN+rVV10": 0.024, "r²SCAN": 0.022, "PBEsol": 0.016, "LDA": 0.023, "HSE06": 0.025}, {"member": "Mg in place of Zn, neutral", "r²SCAN+rVV10": 0.014, "r²SCAN": 0.014, "PBEsol": 0.01, "LDA": 0.013, "HSE06": 0.013}], "agreement": {"margin": 0.02, "all methods": {"on_each_member's_sign": {"agree": 2, "disagree": 0, "too_close_to_tell": 2}, "on_each_pair's_order": {"agree": 4, "disagree": 0, "too_close_to_tell": 2}}, "r²SCAN against r²SCAN+rVV10": {"on_each_member's_sign": {"agree": 3, "disagree": 0, "too_close_to_tell": 1}, "on_each_pair's_order": {"agree": 5, "disagree": 0, "too_close_to_tell": 1}, "mean_difference": -0.0005, "mean_absolute_difference_as_percent_of_the_mean_size": 2.2, "mean_absolute_difference_in_changes_between_members_as_percent_of_their_mean_size": 2.8}, "PBEsol against r²SCAN+rVV10": {"on_each_member's_sign": {"agree": 2, "disagree": 0, "too_close_to_tell": 2}, "on_each_pair's_order": {"agree": 4, "disagree": 0, "too_close_to_tell": 2}, "mean_difference": -0.033, "mean_absolute_difference_as_percent_of_the_mean_size": 48.9, "mean_absolute_difference_in_changes_between_members_as_percent_of_their_mean_size": 55.4}, "LDA against r²SCAN+rVV10": {"on_each_member's_sign": {"agree": 3, "disagree": 0, "too_close_to_tell": 1}, "on_each_pair's_order": {"agree": 4, "disagree": 0, "too_close_to_tell": 2}, "mean_difference": -0.0333, "mean_absolute_difference_as_percent_of_the_mean_size": 49.3, "mean_absolute_difference_in_changes_between_members_as_percent_of_their_mean_size": 65.3}, "HSE06 against r²SCAN+rVV10": {"on_each_member's_sign": {"agree": 3, "disagree": 0, "too_close_to_tell": 1}, "on_each_pair's_order": {"agree": 5, "disagree": 0, "too_close_to_tell": 1}, "mean_difference": 0.00075, "mean_absolute_difference_as_percent_of_the_mean_size": 7.8, "mean_absolute_difference_in_changes_between_members_as_percent_of_their_mean_size": 11.8}}}]}